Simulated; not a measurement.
{"property": "segregation of a dopant, solute or vacancy to a planar fault", "host": "Ru", "host_structure": "hcp", "fault": "top of the slip by 1/3[1 -1 0 0] on (0 0 0 1)", "guest": "Ca on a site of Ru", "series": ["Guests on sites of Ru at the top of the slip by 1/3[1 -1 0 0] on (0 0 0 1) in hcp Ru"], "definition": "A segregation energy is that of the cell with the guest at a site, less that with it at the reference, 9.7 Å from the fault's middle. A negative one means that the fault binds the guest. The crystal has slipped by 0.56 of the vector, where its energy is highest, so a negative one lowers the barrier to slip.", "method": "r²SCAN, with plane waves and PAW, in a fixed periodic cell of 120 sites, in which the faults lie 21 Å apart and the guest 9.4 Å from its images. The learned potential PET-MAD, which knows no charge, relaxed 15 starts, with the guest or its neighbours pushed off each site. r²SCAN relaxed every atom, from each ideal site, keeping each start's symmetry, with each atomic plane's centre held sideways. The plane waves faded out smoothly about a cutoff of 450 eV, with Gaussian smearing of 0.2 eV, and energies are taken to zero width. It was relaxed on 4×4×1 k-points, and its energy is on 7×7×2. The DFT code's search for lower electronic states ran on each final structure, on the coarser mesh, and included magnetic ones. PBEsol and RPBE repeated the main sites as single points on r²SCAN's structures, at 360 and 360 eV. The structures were scaled by 0.996 for PBEsol and 1.011 for RPBE, which brings the pure host to that functional's own volume. There is no spin–orbit coupling, and no vibration or temperature. Neighbours are listed out to 3.22 Å, or to 1.22 times the nearest one's distance if that is more.", "known_errors": "These segregation energies haven't been checked against measurements. Wider or longer cells, or denser k-meshes, moved the energies of ten substitutional solutes in nonmagnetic elemental metals by 0.005 eV (5%) on average, and at most by 0.02. Larger cells weren't tried in compounds. A search with three times the starts and no symmetry changed one of 13 cases drawn at random, none of them an interstitial, by over 0.01 eV. That was Ni in TiN, by 0.06, which can leave its site in several directions. A metal's expansion is an estimate, corrected by the finer mesh's stress and a guessed stiffness, and can differ by 0.05 Å from its relaxed structure's.", "doubts": ["Some of these results are doubtful; see the notes after them."], "segregation_energy_on_the_site_nearest_the_fault's_middle_eV": {"r2SCAN": -1.138, "PBEsol": -1.102, "RPBE": -1.07}, "agreement": "The methods agree on the sign. They span 0.068, or 6% of their mean size.", "sites": [{"height_ang": -1.15, "segregation_energy_eV": {"r2SCAN": -1.138, "PBEsol": -1.102, "RPBE": -1.07}, "r2SCAN": {"without_the_guest": {"neighbours_ang": "3 Ru at 2.618, 2 Ru at 2.673, 6 Ru at 2.704, 1 Ru at 3.219", "bader_charge_e": -0.02}, "neighbours_ang": "2 Ru at 2.705, 2 Ru at 2.799, 1 Ru at 2.817, 4 Ru at 2.824, 2 Ru at 2.829, 1 Ru at 3.155, 1 Ru at 3.197", "move_off_the_site_ang": 0.14, "bader_charge_e": 1.17, "segregation_on_the_coarser_mesh_eV": -1.117}}, {"height_ang": -3.25, "segregation_energy_eV": {"r2SCAN": -0.084, "PBEsol": -0.033, "RPBE": -0.077}, "r2SCAN": {"without_the_guest": {"neighbours_ang": "3 Ru at 2.618, 3 Ru at 2.633, 6 Ru at 2.704", "bader_charge_e": 0.02}, "neighbours_ang": "2 Ru at 2.734, 2 Ru at 2.759, 4 Ru at 2.777, 1 Ru at 2.803, 3 Ru at 2.841", "move_off_the_site_ang": 0.16, "bader_charge_e": 1.16, "segregation_on_the_coarser_mesh_eV": -0.062}}, {"height_ang": -5.37, "segregation_energy_eV": {"r2SCAN": 0.04}, "r2SCAN": {"without_the_guest": {"neighbours_ang": "3 Ru at 2.633, 3 Ru at 2.654, 6 Ru at 2.704", "bader_charge_e": 0.0}, "neighbours_ang": "4 Ru at 2.739, 2 Ru at 2.751, 6 Ru at 2.778", "move_off_the_site_ang": 0.03, "bader_charge_e": 1.14, "segregation_on_the_coarser_mesh_eV": 0.062}}, {"height_ang": -7.52, "segregation_energy_eV": {"r2SCAN": -0.129}, "r2SCAN": {"without_the_guest": {"neighbours_ang": "3 Ru at 2.643, 3 Ru at 2.654, 6 Ru at 2.704", "bader_charge_e": -0.01}, "neighbours_ang": "5 Ru at 2.749, 1 Ru at 2.753, 6 Ru at 2.781", "move_off_the_site_ang": 0.0, "bader_charge_e": 1.14, "segregation_on_the_coarser_mesh_eV": -0.153}}, {"height_ang": 9.65, "role": "the reference", "stands_at_eV": 0.0, "r2SCAN": {"without_the_guest": {"neighbours_ang": "3 Ru at 2.636, 3 Ru at 2.643, 6 Ru at 2.704", "bader_charge_e": 0.0}, "neighbours_ang": "3 Ru at 2.742, 3 Ru at 2.748, 6 Ru at 2.775", "move_off_the_site_ang": 0.01, "bader_charge_e": 1.14}}], "change_in_the_fault's_energy_for_each_percent_of_those_sites_mJ_per_m2": {"about": "It's an estimate for dilute guests spread at random, with no segregation. One part sums the energies on the 6 atomic planes of Ru nearest the fault, and is uncertain by about 19.6, from the reference alone. The other is from the fault's own stress, as each per cent changes the lattice by +0.192%, taken as alike along all axes.", "r2SCAN": -58.0, "its_parts": {"from_the_sites": -59.8, "from_the_lattice": 1.8}}, "relaxation_volume_at_the_reference_from_the_cell's_pressure_r2SCAN_ang3": 7.8, "clean_fault_r2SCAN": {"energy_mJ_per_m2": 1026, "expansion_along_the_normal_ang": 0.11, "volume_for_each_site_ang3": 13.57}, "perfect_crystal_r2SCAN": {"space_group": "P6_3/mmc (194)", "unstrained_cell_to_which_the_indices_refer": {"a_ang": 2.704, "b_ang": 2.704, "c_ang": 4.263, "alpha": 90.0, "beta": 90.0, "gamma": 120.0}, "bulk_modulus_at_fixed_shape_and_sites_GPa": 338}, "structures_r2SCAN": {"about": "The atoms are those nearest the guest, in Å from it, with z along the fault's normal.", "cell_ang": [[8.113, -4.684, 0.0], [0.0, 9.368, 0.0], [0.0, 0.874, 21.427]], "at_a_height_of_-1.15_ang": ["Ca 0.000 0.000 0.000", "Ru -1.450 0.093 2.282", "Ru 1.450 0.093 2.282", "Ru -1.372 -0.814 -2.301", "Ru 1.372 -0.814 -2.301", "Ru 0.000 1.594 -2.323", "Ru 1.416 2.441 -0.098", "Ru 2.820 -0.030 -0.138", "Ru -2.820 -0.030 -0.138", "Ru -1.416 2.441 -0.098", "Ru -1.398 -2.458 -0.104", "Ru 1.398 -2.458 -0.104", "Ru 0.000 -2.270 2.192", "Ru 0.000 2.374 2.141", "Ru 2.671 1.535 -2.218", "Ru -2.671 1.535 -2.218", "Ru 0.000 -3.112 -2.248", "Ru -2.696 -2.241 2.180", "Ru 2.696 -2.241 2.180", "Ru 2.718 2.401 2.181", "Ru -2.718 2.401 2.181", "Ru 0.000 -0.012 -4.360", "Ru 0.000 0.865 4.286", "Ru 4.050 0.088 2.184", "Ru -4.050 0.088 2.184", "Ru 0.000 4.671 -0.193", "Ru 4.055 -2.364 -0.146", "Ru -1.354 3.893 -2.274", "Ru 4.054 -0.802 -2.266", "Ru -4.054 -0.802 -2.266"], "at_the_reference": ["Ca 0.000 0.000 0.000", "Ru 1.395 0.804 -2.220", "Ru -1.395 0.804 -2.220", "Ru 0.000 -1.612 -2.219", "Ru 1.390 0.801 2.231", "Ru 0.000 -1.605 2.230", "Ru -1.390 0.801 2.231", "Ru 1.386 2.403 0.012", "Ru -1.386 2.403 0.012", "Ru 2.775 -0.001 0.013", "Ru -1.387 -2.403 0.014", "Ru 1.387 -2.403 0.014", "Ru -2.775 -0.001 0.013", "Ru -2.687 -1.552 -2.113", "Ru 2.687 -1.552 -2.113", "Ru 0.000 3.105 -2.114", "Ru -2.687 -1.551 2.132", "Ru 2.687 -1.551 2.132", "Ru 0.000 3.103 2.131", "Ru 0.000 -0.001 -4.263", "Ru 0.000 -0.001 4.268", "Ru -2.711 3.122 -2.136", "Ru -1.349 -3.909 -2.138", "Ru 1.349 -3.909 -2.138", "Ru 2.711 3.124 2.154", "Ru -2.711 3.124 2.154", "Ru 1.350 -3.911 2.156", "Ru 0.000 -4.682 0.016", "Ru 4.056 2.340 0.014", "Ru -4.056 2.340 0.014"]}, "notes_on_the_results": {"doubts": ["The two farthest sites differ by 0.129 eV, or 11% of the largest energy near the fault, so the reference is that uncertain."]}, "run_times": ["r²SCAN relaxation of the perfect crystal, in the DFT code (2 atoms): 19 s on 8 vCPUs (AMD EPYC).", "r²SCAN single points of the perfect crystal, in the DFT code (10 atoms): 38 s on 8 vCPUs (AMD EPYC).", "r²SCAN relaxations and single points along a slip, in the DFT code, 2 runs (10 atoms): 110 to 1,107 s each on 16 vCPUs (AMD EPYC).", "a search of a guest's sites and forms on the learned potential PET-MAD (120 atoms): 62 s on 16 vCPUs (AMD EPYC).", "r²SCAN runs of the wide cell without a guest, in the DFT code, 2 runs (120 atoms): 137 to 1,197 s each on 16 vCPUs (AMD EPYC).", "r²SCAN relaxation and single point of a guest at one site, in the DFT code, 5 runs (120 atoms): 2,566 to 3,452 s each on 16 vCPUs (AMD EPYC, Intel Xeon).", "PBEsol search for the perfect crystal's volume, in the DFT code (2 atoms): 7 s on 8 vCPUs (AMD EPYC).", "PBEsol single points on r²SCAN's structures, in the DFT code, 3 runs (120 atoms): 996 to 1,084 s each on 16 vCPUs (AMD EPYC).", "RPBE search for the perfect crystal's volume, in the DFT code (2 atoms): 9 s on 8 vCPUs (AMD EPYC).", "RPBE single points on r²SCAN's structures, in the DFT code, 3 runs (120 atoms): 798 to 1,048 s each on 16 vCPUs (AMD EPYC)."]}